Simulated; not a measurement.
{"formula": "CsRb2AuO2", "space_group": "Pnma", "property": "orbital make-up of the electronic states", "method": {"name": "r²SCAN+rVV10, with Löwdin's projections of the states", "program": "our DFT code", "known_error": "In our tests on 61 crystals, our DFT code and VASP agreed within 0.05 eV on a centre and 1 point on a share nine times in ten, but another choice of orbitals often changes a share by 10 to 60% of itself, and typically moves a centre by 0.1 eV, or by 0.3 for an early metal's d and 0.7 for a metal's p."}, "notes": ["Our DFT code projects the states on free atoms' orbitals, made orthogonal by Löwdin's method, and our own script averages over energy, so counts and shares are approximate.", "A shell's centre is the mean energy of the middle 80% of its filled states, over all its element's atoms, and its marks are the means around their 10% and 90% points. Its count includes its share of the bonds, so a formally empty shell has one too.", "What a shell has below the lowest energy that is counted, as in the 2s bands of N, O and F, is left out, so its count can be short.", "Energies are from the valence-band top, and states are counted down to −12 eV, or −17 for Cs 5p and Rb 4p. A shell may have gaps between its marks, so its centre is a mean and needn't be a level. Weight in a distant band can pull a mark far out, and the centre too.", "The shares of the highest filled and the lowest empty state are means over any states that are degenerate with them. Those within 0.3 eV can differ, since a flatter band nearby can outweigh that state.", "The empty d shell of Cs isn't projected on, so the other atoms' shares take in part of that weight.", "These states are calculated without spin–orbit coupling, which would split Au 5d, Cs 5p and Rb 4p.", "The remaining notes are on the crystal's structure and ground state.", "In our tests on compounds of Rh, Ir, Pd, Pt or Au with oxygen or a halogen, the gap in r²SCAN+rVV10 was typically 30 to 50% narrower than HSE06's, which may itself be too wide.", "With spin–orbit coupling a gap in r²SCAN+rVV10 is usually too narrow, so it needn't be nearer the real one than the gap without."], "caution": "Some of these results are doubtful; see the notes after them.", "structure": {"cell": {"a": 12.734, "b": 7.554, "c": 6.307}, "sites": [["Cs", "4c", 0.0997, 0.25, 0.1964], ["Rb", "8d", 0.1379, 0.0002, 0.6683], ["Au", "4c", 0.3783, 0.25, 0.6899], ["O", "4c", 0.2724, 0.25, 0.4549], ["O", "4c", 0.4805, 0.25, 0.9309]], "relaxed_in": "r²SCAN+rVV10", "starting_structure": "a guess, made by putting other elements into another crystal's structure, and relaxing or resizing it with learned potentials"}, "values": {"filled_shells": {"Cs 5p": {"electrons_per_atom": 5.9, "centre_eV": -9.13, "lower_mark_eV": -9.6, "upper_mark_eV": -8.9}, "Rb 4p": {"electrons_per_atom": 5.9, "centre_eV": -10.94, "lower_mark_eV": -11.2, "upper_mark_eV": -10.4}, "Au 5d": {"electrons_per_atom": 9.4, "centre_eV": -3.42, "lower_mark_eV": -4.5, "upper_mark_eV": -1.3}, "O 2p": {"electrons_per_atom": 5.3, "centre_eV": -1.76, "lower_mark_eV": -4.5, "upper_mark_eV": -0.1}}, "shares_within_0.3_eV_of_the_valence_band_top_percent": {"O 2p": 71, "Au 5d": 25, "the rest": 5}, "shares_within_0.3_eV_of_the_conduction_band_bottom_percent": {"O 2p": 9, "Au 5d": 2, "the rest": 89}, "shares_of_the_highest_filled_state_percent": {"O 2p": 73, "Au 5d": 23, "the rest": 4}, "shares_of_the_lowest_empty_state_percent": {"O 2p": 8, "Au 5d": 1, "the rest": 90}}, "ground_state": {"method": "r²SCAN+rVV10", "program": "our DFT code", "energy_above_hull_meV_per_atom": 0, "magnetic_order": "none"}, "notes_on_the_results": {"notes": ["The highest energy at which Cs 5p holds most of the states is −8.94 eV, and the next band begins 4.00 eV above that. The highest energy at which Rb 4p holds most of the states is −10.49 eV, and the next band begins 1.10 eV above that.", "The rest of the states lies in shells that aren't named, such as most elements' outer s, or in no orbital, as between the atoms. At the conduction-band bottom it is so large that the named shells are a poor description. Most metals' empty p shells aren't projected on, so their neighbours' counts and shares take in part of that weight."]}, "run_times": {"this_property": ["Our DFT code, r²SCAN+rVV10 single point with density of states (24 atoms, 48 k-points, 360-point k-mesh for the density of states): 81 s on 16 vCPUs (Intel Xeon)."]}}